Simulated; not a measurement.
{"formula": "CoRhTe4", "space_group": "P2_1/c", "property": "orbital make-up of the electronic states", "method": {"name": "r²SCAN, with Löwdin's projections of the states", "program": "our DFT code", "known_error": "In our tests on 61 crystals, our DFT code and VASP agreed within 0.05 eV on a centre and 1 point on a share nine times in ten, but another choice of orbitals often changes a share by 10 to 60% of itself, and typically moves a centre by 0.1 eV, or by 0.3 for an early metal's d and 0.7 for a metal's p."}, "notes": ["Our DFT code projects the states on free atoms' orbitals, made orthogonal by Löwdin's method, and our own script averages over energy, so counts and shares are approximate.", "A shell's centre is the mean energy of the middle 80% of its filled states, over all its element's atoms, and its marks are the means around their 10% and 90% points. Its count includes its share of the bonds, so a formally empty shell has one too.", "Energies are from the Fermi level, and states are counted down to −12 eV, or −17 for Te 5s and Te 5p. A shell may have gaps between its marks, so its centre is a mean and needn't be a level. Weight in a distant band can pull a mark far out, and the centre too.", "Densities of states are of both spins, and are converged to about 5%, except beside narrow peaks and in dips. Those at the Fermi level are averaged over about 0.1 eV, so beside a steep edge they take in its tail.", "The rest of the states lies in shells that aren't named, such as most elements' outer s, or in no orbital, as between the atoms. Most metals' empty p shells aren't projected on, so their neighbours' counts and shares take in part of that weight.", "These states are calculated without spin–orbit coupling, which would split Te 5p.", "The remaining notes are on the crystal's structure and ground state.", "r²SCAN can give a metal moments that are too large, or that the real one lacks, and can choose the wrong order."], "values": {"filled_shells": {"Co 3d": {"electrons_per_atom": 7.9, "centre_eV": -2.01, "lower_mark_eV": -4.0, "upper_mark_eV": -0.9}, "Rh 4d": {"electrons_per_atom": 8.3, "centre_eV": -3.2, "lower_mark_eV": -5.3, "upper_mark_eV": -1.8}, "Te 5s": {"electrons_per_atom": 1.8, "centre_eV": -12.19, "lower_mark_eV": -13.7, "upper_mark_eV": -8.0}, "Te 5p": {"electrons_per_atom": 4.1, "centre_eV": -4.05, "lower_mark_eV": -6.7, "upper_mark_eV": -1.5}}, "states_at_the_fermi_level_per_eV_per_atom": 0.18, "mean_states_per_eV_per_atom_in_ranges_from_the_fermi_level": {"−1.5 to 0 eV": 0.56, "−0.3 to 0 eV": 0.25, "0 to 0.3 eV": 0.29, "0 to 1.5 eV": 0.59}, "shares_at_the_fermi_level_percent": {"Te 5p": 59, "Rh 4d": 19, "Co 3d": 14, "Te 5s": 4, "the rest": 5}, "states_at_the_fermi_level_per_eV_per_atom_of_its_element": {"Co 3d": 0.16, "Rh 4d": 0.21, "Te 5s": 0.011, "Te 5p": 0.16}}, "structure": {"cell": {"a": 6.487, "b": 6.464, "c": 6.459, "beta": 90.29}, "sites": [["Co", "2a", 0, 0, 0], ["Rh", "2d", 0.5, 0, 0.5], ["Te", "4e", 0.125, 0.1271, 0.3716], ["Te", "4e", 0.3704, 0.628, 0.3721]], "relaxed_in": "r²SCAN", "starting_structure": "a guess, made by putting other elements into another crystal's structure, and relaxing or resizing it with learned potentials"}, "ground_state": {"method": "r²SCAN", "program": "our DFT code", "energy_above_hull_meV_per_atom": 13, "magnetic_order": "ferromagnetic"}, "notes_on_the_results": {"notes": ["Within 1.5 eV of the Fermi level the density of states, per eV and atom and averaged over about 0.1 eV, is highest (1.15) at −0.95 eV. It stays above half of that from −1.38 to −0.78 eV. Within 1.5 eV of the Fermi level it is lowest (0.18) at +0.05 eV."]}, "run_times": {"this_property": ["Our DFT code, r²SCAN single point with density of states (12 atoms, 6×6×6 k-mesh, 10×10×10 k-mesh for the density of states, spin-polarised): 96 s on 16 vCPUs (AMD EPYC)."]}}